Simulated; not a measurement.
{"series": "Diffusion of the N vacancy along grain boundaries of TaN (WC type)", "what_changes": "the boundary", "about": "These values are gathered from the members' own records, and the series may have further members that aren't given here. A pair of members is compared in the methods that have both. The methods disagree on it if two put it in opposite orders, each by more than any stated margin, and it's otherwise too close to tell if one is within that margin. Signs are counted likewise. A percentage is null where the mean size is within the margin. Agreement between methods doesn't show that they're right.", "quantities": [{"quantity": "migration barrier in the easiest direction, in eV", "methods_and_checks": ["r²SCAN forms and saddles in the DFT code, from a learned potential's search, with the other methods as single points on those structures, scaled to their own lattices. They're at 0 K, with one defect in a small periodic cell. Each migration barrier counts from the lowest state in its own cell, so a boundary that binds the mover can have a higher one than the crystal and still carry more. A migration barrier leaves out the cost of forming the defect. No antisites were sought. Too few measurements could be compared to pass or fail our migration barriers in conducting compounds. The mean error of r²SCAN was 1.56 eV for 3 loosely measured activation energies of guests in films of TiN (205% of their size, with all of ours too high). Such measurements disagree widely, and a film may have open gaps between its grains."], "members": [{"member": "(0001) twin boundary", "r²SCAN": 4.2, "PBEsol": 4.08, "RPBE": 3.69}, {"member": "(10-12) twin boundary", "r²SCAN": 2.51, "PBEsol": 2.49, "RPBE": 2.23}, {"member": "(10-11) twin boundary", "r²SCAN": 2.07, "PBEsol": 1.89, "RPBE": 1.85}, {"member": "Σ7 (21-30) twin boundary", "r²SCAN": 3.33, "PBEsol": 3.33, "RPBE": 2.94}, {"member": "Σ13 (31-40) twin boundary", "r²SCAN": 3.38, "PBEsol": 3.18, "RPBE": 3.06}, {"member": "(10-13) twin boundary", "r²SCAN": 2.07, "PBEsol": 2.09, "RPBE": 1.82}, {"member": "(11-21) twin boundary", "r²SCAN": 3.24, "PBEsol": 3.03, "RPBE": 2.91}, {"member": "(11-22) twin boundary", "r²SCAN": 2.47, "PBEsol": 2.25, "RPBE": 2.23}], "agreement": {"margin": 0.05, "all methods": {"on_each_member's_sign": {"agree": 8, "disagree": 0}, "on_each_pair's_order": {"agree": 24, "disagree": 1, "too_close_to_tell": 3}}, "PBEsol against r²SCAN": {"on_each_member's_sign": {"agree": 8, "disagree": 0}, "on_each_pair's_order": {"agree": 25, "disagree": 0, "too_close_to_tell": 3}, "mean_difference": -0.116, "mean_absolute_difference_as_percent_of_the_mean_size": 4.2, "mean_absolute_difference_in_changes_between_members_as_percent_of_their_mean_size": 13.4}, "RPBE against r²SCAN": {"on_each_member's_sign": {"agree": 8, "disagree": 0}, "on_each_pair's_order": {"agree": 24, "disagree": 0, "too_close_to_tell": 4}, "mean_difference": -0.318, "mean_absolute_difference_as_percent_of_the_mean_size": 10.9, "mean_absolute_difference_in_changes_between_members_as_percent_of_their_mean_size": 12.4}}}, {"quantity": "segregation energy of the lowest state, in eV (negative where it's bound)", "methods_and_checks": ["r²SCAN forms and saddles in the DFT code, from a learned potential's search, with the other methods as single points on those structures, scaled to their own lattices. They're at 0 K, with one defect in a small periodic cell. Each migration barrier counts from the lowest state in its own cell, so a boundary that binds the mover can have a higher one than the crystal and still carry more. A migration barrier leaves out the cost of forming the defect. No antisites were sought. Too few measurements could be compared to pass or fail our migration barriers in conducting compounds. The mean error of r²SCAN was 1.56 eV for 3 loosely measured activation energies of guests in films of TiN (205% of their size, with all of ours too high). Such measurements disagree widely, and a film may have open gaps between its grains."], "members": [{"member": "(0001) twin boundary", "r²SCAN": -1.77, "PBEsol": -1.85, "RPBE": -1.76}, {"member": "(10-12) twin boundary", "r²SCAN": -1.92, "PBEsol": -1.79, "RPBE": -1.72}, {"member": "(10-11) twin boundary", "r²SCAN": -1.36, "PBEsol": -1.36, "RPBE": -1.23}, {"member": "Σ7 (21-30) twin boundary", "r²SCAN": -2.96, "PBEsol": -2.81, "RPBE": -2.64}, {"member": "Σ13 (31-40) twin boundary", "r²SCAN": -2.57, "PBEsol": -2.5, "RPBE": -2.32}, {"member": "(10-13) twin boundary", "r²SCAN": -2.63, "PBEsol": -2.48, "RPBE": -2.38}, {"member": "(11-21) twin boundary", "r²SCAN": -1.47, "PBEsol": -1.53, "RPBE": -1.38}, {"member": "(11-22) twin boundary", "r²SCAN": -1.61, "PBEsol": -1.46, "RPBE": -1.39}], "agreement": {"margin": 0.05, "all methods": {"on_each_member's_sign": {"agree": 8, "disagree": 0}, "on_each_pair's_order": {"agree": 25, "disagree": 2, "too_close_to_tell": 1}}, "PBEsol against r²SCAN": {"on_each_member's_sign": {"agree": 8, "disagree": 0}, "on_each_pair's_order": {"agree": 25, "disagree": 2, "too_close_to_tell": 1}, "mean_difference": 0.0637, "mean_absolute_difference_as_percent_of_the_mean_size": 4.8, "mean_absolute_difference_in_changes_between_members_as_percent_of_their_mean_size": 15.8}, "RPBE against r²SCAN": {"on_each_member's_sign": {"agree": 8, "disagree": 0}, "on_each_pair's_order": {"agree": 26, "disagree": 0, "too_close_to_tell": 2}, "mean_difference": 0.184, "mean_absolute_difference_as_percent_of_the_mean_size": 9.0, "mean_absolute_difference_in_changes_between_members_as_percent_of_their_mean_size": 16.7}}}, {"quantity": "migration barrier in the easiest direction less the perfect crystal's, in eV", "methods_and_checks": ["r²SCAN forms and saddles in the DFT code, from a learned potential's search, with the other methods as single points on those structures, scaled to their own lattices. They're at 0 K, with one defect in a small periodic cell. Each migration barrier counts from the lowest state in its own cell, so a boundary that binds the mover can have a higher one than the crystal and still carry more. A migration barrier leaves out the cost of forming the defect. No antisites were sought. Too few measurements could be compared to pass or fail our migration barriers in conducting compounds. The mean error of r²SCAN was 1.56 eV for 3 loosely measured activation energies of guests in films of TiN (205% of their size, with all of ours too high). Such measurements disagree widely, and a film may have open gaps between its grains."], "members": [{"member": "(0001) twin boundary", "r²SCAN": -0.11, "PBEsol": 0.19, "RPBE": -0.08}, {"member": "(10-12) twin boundary", "r²SCAN": -1.81, "PBEsol": -1.4, "RPBE": -1.54}, {"member": "(10-11) twin boundary", "r²SCAN": -2.24, "PBEsol": -2.01, "RPBE": -1.92}, {"member": "Σ7 (21-30) twin boundary", "r²SCAN": -0.98, "PBEsol": -0.57, "RPBE": -0.83}, {"member": "Σ13 (31-40) twin boundary", "r²SCAN": -0.94, "PBEsol": -0.72, "RPBE": -0.71}, {"member": "(10-13) twin boundary", "r²SCAN": -2.24, "PBEsol": -1.8, "RPBE": -1.95}, {"member": "(11-21) twin boundary", "r²SCAN": -1.07, "PBEsol": -0.87, "RPBE": -0.86}, {"member": "(11-22) twin boundary", "r²SCAN": -1.84, "PBEsol": -1.64, "RPBE": -1.53}], "agreement": {"margin": 0.05, "all methods": {"on_each_member's_sign": {"agree": 7, "disagree": 1}, "on_each_pair's_order": {"agree": 24, "disagree": 1, "too_close_to_tell": 3}}, "PBEsol against r²SCAN": {"on_each_member's_sign": {"agree": 7, "disagree": 1}, "on_each_pair's_order": {"agree": 25, "disagree": 0, "too_close_to_tell": 3}, "mean_difference": 0.301, "mean_absolute_difference_as_percent_of_the_mean_size": 21.5, "mean_absolute_difference_in_changes_between_members_as_percent_of_their_mean_size": 13.6}, "RPBE against r²SCAN": {"on_each_member's_sign": {"agree": 8, "disagree": 0}, "on_each_pair's_order": {"agree": 24, "disagree": 0, "too_close_to_tell": 4}, "mean_difference": 0.226, "mean_absolute_difference_as_percent_of_the_mean_size": 16.1, "mean_absolute_difference_in_changes_between_members_as_percent_of_their_mean_size": 12.6}}}, {"quantity": "activation energy of that mover's dilute flux in the easiest direction less the perfect crystal's, in eV (with the segregation energy counted)", "methods_and_checks": ["r²SCAN forms and saddles in the DFT code, from a learned potential's search, with the other methods as single points on those structures, scaled to their own lattices. They're at 0 K, with one defect in a small periodic cell. Each migration barrier counts from the lowest state in its own cell, so a boundary that binds the mover can have a higher one than the crystal and still carry more. A migration barrier leaves out the cost of forming the defect. No antisites were sought. Too few measurements could be compared to pass or fail our migration barriers in conducting compounds. The mean error of r²SCAN was 1.56 eV for 3 loosely measured activation energies of guests in films of TiN (205% of their size, with all of ours too high). Such measurements disagree widely, and a film may have open gaps between its grains."], "members": [{"member": "(0001) twin boundary", "r²SCAN": -1.88, "PBEsol": -1.66, "RPBE": -1.84}, {"member": "(10-12) twin boundary", "r²SCAN": -3.73, "PBEsol": -3.19, "RPBE": -3.26}, {"member": "(10-11) twin boundary", "r²SCAN": -3.6, "PBEsol": -3.37, "RPBE": -3.14}, {"member": "Σ7 (21-30) twin boundary", "r²SCAN": -3.94, "PBEsol": -3.38, "RPBE": -3.47}, {"member": "Σ13 (31-40) twin boundary", "r²SCAN": -3.51, "PBEsol": -3.22, "RPBE": -3.04}, {"member": "(10-13) twin boundary", "r²SCAN": -4.87, "PBEsol": -4.29, "RPBE": -4.33}, {"member": "(11-21) twin boundary", "r²SCAN": -2.54, "PBEsol": -2.4, "RPBE": -2.24}, {"member": "(11-22) twin boundary", "r²SCAN": -3.45, "PBEsol": -3.1, "RPBE": -2.92}], "agreement": {"margin": 0.05, "all methods": {"on_each_member's_sign": {"agree": 8, "disagree": 0}, "on_each_pair's_order": {"agree": 25, "disagree": 1, "too_close_to_tell": 2}}, "PBEsol against r²SCAN": {"on_each_member's_sign": {"agree": 8, "disagree": 0}, "on_each_pair's_order": {"agree": 25, "disagree": 1, "too_close_to_tell": 2}, "mean_difference": 0.364, "mean_absolute_difference_as_percent_of_the_mean_size": 10.6, "mean_absolute_difference_in_changes_between_members_as_percent_of_their_mean_size": 20.0}, "RPBE against r²SCAN": {"on_each_member's_sign": {"agree": 8, "disagree": 0}, "on_each_pair's_order": {"agree": 28, "disagree": 0}, "mean_difference": 0.41, "mean_absolute_difference_as_percent_of_the_mean_size": 11.9, "mean_absolute_difference_in_changes_between_members_as_percent_of_their_mean_size": 16.2}}}]}